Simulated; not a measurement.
{"property": "how strain changes a point defect's energies", "host": "wurtzite GaN", "formula": "GaN", "defect": "Be on a site of Ga paired with an interstitial Li", "symbol": "Be_Ga–Li_i", "method": "Plane-wave PAW DFT, in a supercell of 156 sites with one k-point away from Γ, Gaussian smearing of 0.01 eV and no symmetry, at 0 K and without vibrations, dispersion or spin–orbit coupling. Each charge starts from its own lowest site, structure and spin, which a search of many sites, rebonded shapes and random moves had found in r²SCAN and HSE06, without strain and with an older build. HSE06 relaxed the atoms to 0.005 eV/Å without strain, and to 0.01 at each strain of the series. DD-r²SCAN and r²SCAN each moved the atoms again, without strain. Each method has its own lattice and elastic constants, and its cutoff's middle is 510 eV in HSE06, 570 eV in DD-r²SCAN and 570 eV in r²SCAN. DD-r²SCAN is a dielectric-dependent global hybrid on r²SCAN, whose 18.4% of exact exchange is the inverse of r²SCAN's optical permittivity. G₀W₀ gives only the slope of the host's gap, on r²SCAN's orbitals and lattice and among 6×6×2 k-points, and warned that its gap or screening isn't converged. Each relaxed cell was searched for lower electronic states. A strained one starts from the unstrained structure and magnetic order, so another form may come lower under strain. Dipoles come from the stress less the perfect supercell's, averaged over the defect's own symmetry.", "known_error": "Against measurements, and as a share of their mean size, HSE06 missed the volumes of 12 dopants in Si, Ge, GaAs and diamond by 20% on average, the pressure shifts of 16 levels in Si, Ge, GaAs and InP by 19%, and the traceless dipoles of 6 defects in Si and diamond by 26%, with every clear sign right. Most of those levels' shifts are largely the band's own. No other host was checked, and so no oxide or nitride.", "definitions": "Strain and stress are positive in tension. The conventional cell's a lies along x and its b in the plane of x and y, and tensors are listed as xx, yy, zz, yz, xz and xy. The elastic dipole is minus the formation energy's slope in the strain, with the atoms' chemical potentials fixed. The relaxation volume is that energy's slope in the pressure, where 1 Å³ is 6.24 meV/GPa. It's the crystal's change of volume at a fixed number of sites. An atom's listed neighbours are only its nearest, and may leave out bonds that are over about a tenth longer. Under biaxial strain the crystal is a film on the named plane with a free face, and under uniaxial stress a bar along the named direction with free sides, both by linear elasticity. Slopes are for the printed orientation under each equivalent plane or direction. The series takes at each sign the one that lowers the energy most, as if the defect could turn. The values hold only for the printed form and its copies under the host's symmetry. Any form on an unlike site or along an unlike bond (basal instead of along c, or the reverse) wasn't strained, though it can lie close in energy and have slopes of the other sign.", "notes": [], "host_crystal": {"space_group": "P6_3mc", "a_b_c_Å": {"HSE06": [3.185, 3.185, 5.178], "DD-r²SCAN": [3.171, 3.171, 5.157], "r²SCAN": [3.184, 3.184, 5.184]}, "volume_per_atom_Å3": {"HSE06": 11.37, "DD-r²SCAN": 11.23, "r²SCAN": 11.38}, "bulk_modulus_GPa": {"HSE06": 199, "DD-r²SCAN": 209, "r²SCAN": 196}, "elastic_constants_in_HSE06_GPa": {"C11": 368, "C12": 134, "C13": 96, "C33": 402, "C44": 101, "C66": 117}, "band_gap_eV": {"HSE06": 3.22, "DD-r²SCAN": 3.81, "r²SCAN": 2.37}, "gap_under_pressure_meV_per_GPa": {"HSE06": 38.6, "DD-r²SCAN": 37.6, "r²SCAN": 35.7, "G₀W₀": 46.2}}, "states": [{"charge": 0, "net_spin_μB": 0, "structure_in_HSE06": {"point_group_within_0.1_Å": "m", "in_words": "One Be has 4 N at 1.71 to 1.97 Å and 1 Li at 2.09 Å, and lies 0.16 Å from a site of Ga, which in the perfect crystal has 4 neighbours at a mean 1.95 Å. One Li lies between the sites, with 1 N at 1.88 Å, 1 Be at 2.09 Å, 2 N at 2.10 Å, 4 Ga at 2.27 to 2.42 Å and 1 Ga at 2.61 Å.", "nearest_atoms_Å": ["Be -0.77 0.45 -0.54", "Li 0.77 -0.45 0.54", "N -2.18 1.26 -1.06", "N 0.84 1.22 -1.02", "N -0.64 -1.34 -1.02", "N -0.66 0.38 1.43", "N 2.48 0.37 1.47", "N 0.92 -2.33 1.47", "Ga 2.57 0.44 -0.53", "Ga 0.91 -2.45 -0.53", "Ga -0.72 -1.44 2.17", "Ga 0.89 1.35 2.17", "Ga 2.55 -1.47 2.16"]}, "Bader_charges_and_volumes_in_HSE06": "Be +1.71 e and 1.7 Å³; Li +0.85 e and 2.5 Å³; the perfect host's Ga +1.69 e and 9.1 Å³; the perfect host's N -1.69 e and 13.7 Å³", "elastic_dipole_eV": {"HSE06": [-4.1, -4.0, -3.7, 0.9, -1.6, 0.1], "DD-r²SCAN": [-3.9, -3.8, -3.6, 0.9, -1.6, 0.1], "r²SCAN": [-3.7, -3.6, -3.4, 0.9, -1.5, 0.1]}, "relaxation_volume_Å3": {"HSE06": -3.2, "DD-r²SCAN": -2.9, "r²SCAN": -2.9}, "slopes_of_the_formation_energy": {"meV_per_%_of_biaxial_strain": {"(0 0 1)": {"HSE06": 63, "DD-r²SCAN": 59, "r²SCAN": 57}}, "meV_per_%_of_strain_under_uniaxial_stress": {"[1 0 0], [0 1 0]": {"HSE06": 22, "DD-r²SCAN": 21, "r²SCAN": 20}, "[1 1 0]": {"HSE06": 20, "DD-r²SCAN": 19, "r²SCAN": 18}}}}], "agreement_of_the_methods": "Each of the defect's volumes and slopes has 3 methods. Of the 4 that aren't close to zero, they agree on every sign, and their range is a median 10% of the largest size.", "series_in_HSE06": {"hydrostatic_pressure": {"volume_change_%": [-1.5, 0.0, 1.5], "pressure_GPa": [3.09, 0.0, -2.88], "band_gap_eV": [3.341, 3.225, 3.11], "charge_0": {"change_in_formation_energy_meV": [-62, 0, 56], "mean_distance_from_Be_to_its_3_nearest_N_Å": [1.793, 1.804, 1.814], "mean_distance_from_Li_to_its_1_nearest_N_Å": [1.871, 1.876, 1.881]}}, "biaxial_strain_on_(0 0 1)": {"strain_%": [-2.0, -1.0, 0.0, 1.0, 2.0], "stress_GPa": [-9.77, -4.71, 0.0, 4.37, 8.4], "volume_change_per_unit_strain": 1.52, "band_gap_eV": [3.321, 3.282, 3.225, 3.094, 2.944], "charge_0": {"change_in_formation_energy_meV": [-146, -68, 0, 58, 103], "mean_distance_from_Be_to_its_3_nearest_N_Å": [1.752, 1.777, 1.804, 1.832, 1.862], "mean_distance_from_Li_to_its_1_nearest_N_Å": [1.841, 1.857, 1.876, 1.895, 1.914]}}, "uniaxial_stress_along_[1 0 0]_unless_another_is_named": {"strain_%": [-1.0, 0.0, 1.0], "stress_GPa": [-3.15, 0.0, 3.02], "volume_change_per_unit_strain": 0.52, "band_gap_eV": [3.206, 3.225, 3.166], "charge_0": {"direction": ["[1 0 0]", null, "[1 1 0]"], "change_in_formation_energy_meV": [-23, 0, 19], "mean_distance_from_Be_to_its_3_nearest_N_Å": [1.795, 1.804, 1.814], "mean_distance_from_Li_to_its_1_nearest_N_Å": [1.869, 1.876, 1.88]}}}, "run_times": ["HSE06 relaxation and search for lower states of the perfect supercell, in the DFT code (156 atoms): 30 s on one H200.", "HSE06 relaxation and search for lower states, in the DFT code (157 atoms): 32 s on one H100.", "HSE06 relaxations and searches for lower states under strain of the perfect supercell, in the DFT code, 3 runs (156 atoms): 46 to 88 s each on one H200.", "HSE06 relaxations and searches for lower states under strain of the perfect supercell, in the DFT code (156 atoms): 52 s on one H100.", "HSE06 relaxations and searches for lower states under strain, in the DFT code (157 atoms): 178 s on one H100.", "DD-r²SCAN relaxation and search for lower states of the perfect supercell, in the DFT code (156 atoms): 40 s on one H200.", "DD-r²SCAN relaxation and search for lower states, in the DFT code (157 atoms): 41 s on one H100.", "r²SCAN relaxation and search for lower states of the perfect supercell, in the DFT code (156 atoms): 181 s on 8 vCPUs (AMD EPYC).", "r²SCAN relaxation and search for lower states, in the DFT code (157 atoms): 204 s on 8 vCPUs (AMD EPYC 9755)."]}